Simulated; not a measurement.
{"series": "Adsorption of the hydrides of C, N, O and F on fluorinated rutile SnO₂(110), with 4.7 terminal F and 4.7 bridging F per nm²", "what_changes": "the element", "about": "These values are gathered from the members' own records, and the series may have further members that aren't given here. A pair of members is compared in the methods that have both. The methods disagree on it if two put it in opposite orders, each by more than any stated margin, and it's otherwise too close to tell if one is within that margin. Signs are counted likewise. A percentage is null where the mean size is within the margin. Agreement between methods doesn't show that they're right.", "quantities": [{"quantity": "adsorption energy, in eV", "methods_and_checks": ["Plane-wave PAW DFT, with one adsorbate in a periodic slab's cell. A learned potential proposed the poses, r²SCAN+rVV10 relaxed the best, and the other functionals took its lowest structure, which they relaxed again on metals and left as it was elsewhere, so another form may be lower in them. Each value is for the lowest structure found in which the adsorbate stays whole, counted from the clean slab and the free adsorbate, and is negative for binding. A member that reacted in every start, or in effect in its lowest structure, is missing. Reactions weren't searched for and no barrier was calculated, so a member with no remark on a lower product may be only metastable too. Members can also differ in their cell, as each one's coverage shows, and unlike surfaces in their slab's thickness and in how fully they're ended."], "members": [{"member": "CH4", "note": "0.8 per nm²; no bond to the surface; its class is unchecked against measurements", "r²SCAN+rVV10": -0.17, "rev-vdW-DF2": -0.13, "RPBE-D3": -0.14, "HSE06-D3": -0.17, "ωB97M-V": -0.17}, {"member": "NH3", "note": "0.8 per nm²; N bonded to the surface's Sn at 2.26 Å, hydrogen-bonded; its class is unchecked against measurements", "r²SCAN+rVV10": -1.24, "rev-vdW-DF2": -1.08, "RPBE-D3": -0.89, "HSE06-D3": -1.17, "ωB97M-V": -1.21}, {"member": "HF", "note": "0.8 per nm²; hydrogen-bonded; its class is unchecked against measurements", "r²SCAN+rVV10": -0.48, "rev-vdW-DF2": -0.34, "RPBE-D3": -0.25, "HSE06-D3": -0.37, "ωB97M-V": -0.43}], "agreement": {"margin": 0.05, "all methods": {"on_each_member's_sign": {"agree": 3, "disagree": 0}, "on_each_pair's_order": {"agree": 3, "disagree": 0}}, "rev-vdW-DF2 against r²SCAN+rVV10": {"on_each_member's_sign": {"agree": 3, "disagree": 0}, "on_each_pair's_order": {"agree": 3, "disagree": 0}, "mean_difference": 0.113, "mean_absolute_difference_as_percent_of_the_mean_size": 18.0, "mean_absolute_difference_in_changes_between_members_as_percent_of_their_mean_size": 11.2}, "RPBE-D3 against r²SCAN+rVV10": {"on_each_member's_sign": {"agree": 3, "disagree": 0}, "on_each_pair's_order": {"agree": 3, "disagree": 0}, "mean_difference": 0.203, "mean_absolute_difference_as_percent_of_the_mean_size": 32.3, "mean_absolute_difference_in_changes_between_members_as_percent_of_their_mean_size": 29.9}, "HSE06-D3 against r²SCAN+rVV10": {"on_each_member's_sign": {"agree": 3, "disagree": 0}, "on_each_pair's_order": {"agree": 3, "disagree": 0}, "mean_difference": 0.06, "mean_absolute_difference_as_percent_of_the_mean_size": 9.5, "mean_absolute_difference_in_changes_between_members_as_percent_of_their_mean_size": 10.3}, "ωB97M-V against r²SCAN+rVV10": {"on_each_member's_sign": {"agree": 3, "disagree": 0}, "on_each_pair's_order": {"agree": 3, "disagree": 0}, "mean_difference": 0.0267, "mean_absolute_difference_as_percent_of_the_mean_size": 4.2, "mean_absolute_difference_in_changes_between_members_as_percent_of_their_mean_size": 4.7}}}]}